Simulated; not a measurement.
{"formula": "CsBaP3", "space_group": "C2/m", "property": "orbital make-up of the electronic states", "method": {"name": "r²SCAN+rVV10, with Löwdin's projections of the states", "program": "our DFT code", "known_error": "In our tests on 61 crystals, our DFT code and VASP agreed within 0.05 eV on a centre and 1 point on a share nine times in ten, but another choice of orbitals often changes a share by 10 to 60% of itself, and typically moves a centre by 0.1 eV, or by 0.3 for an early metal's d and 0.7 for a metal's p."}, "notes": ["Our DFT code projects the states on free atoms' orbitals, made orthogonal by Löwdin's method, and our own script averages over energy, so counts and shares are approximate.", "A shell's centre is the mean energy of the middle 80% of its filled states, over all its element's atoms, and its marks are the means around their 10% and 90% points. Its count includes its share of the bonds, so a formally empty shell has one too.", "Energies are from the valence-band top, and states are counted down to −17 eV. A shell may have gaps between its marks, so its centre is a mean and needn't be a level. Weight in a distant band can pull a mark far out, and the centre too.", "The shares of the highest filled and the lowest empty state are means over any states that are degenerate with them. Those within 0.3 eV can differ, since a flatter band nearby can outweigh that state.", "The rest of the states lies in shells that aren't named, such as most elements' outer s, or in no orbital, as between the atoms. Most metals' empty p shells aren't projected on, so their neighbours' counts and shares take in part of that weight.", "The empty d shell of Ba is projected on for the shares, and not for the counts.", "The empty d shell of Cs isn't projected on, so the other atoms' shares take in part of that weight.", "The d shell of Ba is wide enough to take in part of the neighbours' states, so its weight in the filled states can be too high.", "These states are calculated without spin–orbit coupling, which would split Ba 5p and Cs 5p."], "caution": "The crystal's structure or ground state is in some doubt; see the notes after the results.", "values": {"filled_shells": {"Cs 5p": {"electrons_per_atom": 5.9, "centre_eV": -9.83, "lower_mark_eV": -10.2, "upper_mark_eV": -9.3}, "Ba 5p": {"electrons_per_atom": 6.0, "centre_eV": -13.66, "lower_mark_eV": -14.3, "upper_mark_eV": -12.4}, "P 3p": {"electrons_per_atom": 4.0, "centre_eV": -3.33, "lower_mark_eV": -8.7, "upper_mark_eV": -1.1}}, "shares_within_0.3_eV_of_the_valence_band_top_percent": {"P 3p": 72, "Ba 5d": 12, "the rest": 16}, "shares_within_0.3_eV_of_the_conduction_band_bottom_percent": {"Ba 5d": 35, "P 3p": 35, "the rest": 31}, "shares_of_the_highest_filled_state_percent": {"P 3p": 79, "Ba 5d": 6, "the rest": 15}, "shares_of_the_lowest_empty_state_percent": {"Ba 5d": 59, "P 3p": 18, "the rest": 23}}, "structure": {"cell": {"a": 9.476, "b": 8.407, "c": 9.191, "beta": 119.94}, "sites": [["Cs", "4g", 0, 0.2399, 0], ["Ba", "4i", 0.275, 0, 0.4902], ["P", "4i", 0.1769, 0, 0.7701], ["P", "8j", 0.037, 0.218, 0.6366]], "relaxed_in": "r²SCAN+rVV10", "starting_structure": "a guess, made by putting other elements into another crystal's structure, and relaxing or resizing it with learned potentials"}, "ground_state": {"method": "r²SCAN+rVV10", "program": "our DFT code", "energy_above_hull_meV_per_atom": 33, "magnetic_order": "none"}, "notes_on_the_results": {"notes": ["The highest energy at which Cs 5p holds most of the states is −9.48 eV, with no empty range between that and the next filled states. The highest energy at which Ba 5p holds most of the states is −12.58 eV, with no empty range between that and the next filled states.", "The remaining notes are on the crystal's structure and ground state.", "At its size, the gap in r²SCAN+rVV10 is typically 20 to 40% too narrow, by our tests, and can be under half the real one."]}, "run_times": {"this_property": ["Our DFT code, r²SCAN+rVV10 single point with density of states, 2 runs (10 atoms, 5×5×5 k-mesh, 10×10×10 k-mesh for the density of states): 43 to 66 s each on 16 vCPUs (Intel Xeon).", "Of these, the runs added for the analysis of the shells (methods run: r²SCAN+rVV10) used 18 vCPU-minutes.", "Of these, the runs added for the analysis of the band edges (methods run: r²SCAN+rVV10) used 11 vCPU-minutes.", "A calculation may also rest on runs that weren't added for it."]}}